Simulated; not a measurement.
{"formula": "Ga2AsS4", "space_group": "P4/nnc", "property": "elastic stiffness", "method": {"name": "r²SCAN, from the stresses under small strains with the atoms relaxed, at 0 K", "program": "dft", "known_error": "In our tests of r²SCAN on semiconductors and insulators without moments, the bulk modulus was typically 6% from the measured one (167 crystals), and the shear modulus 4%, mostly too high (57)."}, "notes": ["The remaining notes are on the crystal's structure and ground state.", "The gap in r²SCAN is typically 20 to 30% too narrow, by our tests."], "caution": "Some of these results are doubtful; see the notes after them.", "values": {"bulk_modulus_GPa": null, "shear_modulus_GPa": null, "young_modulus_GPa": null, "poisson_ratio": null, "elastically_stable": null, "elastic_constants_GPa": null, "density_g_per_cm3": 3.6}, "structure": {"origin_choice": 2, "cell": {"a": 7.228, "c": 12.093}, "sites": [["Ga", "4c", 0.25, 0.75, 0.75], ["Ga", "4d", 0.25, 0.75, 0], ["As", "4e", 0.25, 0.25, 0.138], ["S", "16k", 0.0745, 0.5886, 0.6264]], "relaxed_in": "r²SCAN", "starting_structure": "a guess, made by putting other elements into another crystal's structure, and relaxing or resizing it with learned potentials"}, "ground_state": {"method": "r²SCAN", "program": "dft", "energy_above_hull_meV_per_atom": 64, "magnetic_order": "none"}, "notes_on_the_results": {"notes": ["A strain of about 1% moves atoms by up to 0.22 Å, too far for the stresses to be taken as linear in it, so there are no reliable elastic constants. The crystal is very soft along that motion, or unstable. Atoms of the site As move furthest, one of them roughly along b, under the strain ε₂ = +1%, ε₅ = −1.5% (x along a and y in the plane of a and b).", "A linear fit to the stresses all the same gives, in GPa, C₁₁ = 32.5, C₁₂ = −2.3, C₁₃ = 9.0, C₃₃ = 117, C₄₄ = 16.9, C₆₆ = 17.6 (atoms relaxed under strains of about 1%, x along a and y in the plane of a and b). Hill's mean of those gives a bulk modulus of 19.2 GPa and a shear modulus of 19.8 GPa. These numbers may be far off, and don't count as results."]}, "run_times": {"this_property": ["r²SCAN relaxation in a fixed cell for the elastic constants, 4 runs (28 atoms, 36 k-points): from 23 s (5 steps) to 56 s (11 steps) on 16 vCPUs (AMD EPYC), summing to 2.6 min."]}}